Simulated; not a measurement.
{"series": "Adsorption of the compounds MCp2 on amorphous Si₃N₄ with 4.3 NH₂ and 4.3 NH per nm²", "what_changes": "the central atom M", "about": "These values are gathered from the members' own records, and the series may have further members that aren't given here. A pair of members is compared in the methods that have both. The methods disagree on it if two put it in opposite orders, each by more than any stated margin, and it's otherwise too close to tell if one is within that margin. Signs are counted likewise. A percentage is null where the mean size is within the margin. Agreement between methods doesn't show that they're right.", "quantities": [{"quantity": "adsorption energy, in eV", "methods_and_checks": ["Plane-wave PAW DFT, with one adsorbate in a periodic slab's cell. A learned potential proposed the poses, r²SCAN+rVV10 relaxed the best, and the other functionals took its lowest structure, which they relaxed again on metals and left as it was elsewhere, so another form may be lower in them. Each value is for the lowest structure found in which the adsorbate stays whole, counted from the clean slab and the free adsorbate, and is negative for binding. A member that reacted in every start, or in effect in its lowest structure, is missing. Reactions weren't searched for and no barrier was calculated, so a member with no remark on a lower product may be only metastable too. Members can also differ in their cell, as each one's coverage shows, and unlike surfaces in their slab's thickness and in how fully they're ended."], "members": [{"member": "MgCp2", "note": "0.9 per nm²; Mg bonded to the surface's N at 2.18 Å, with 4 Mg–C bonds much stretched; counted from a metastable form of the clean slab; its class is unchecked against measurements; its own record has a doubt", "r²SCAN+rVV10": -1.24, "rev-vdW-DF2": -1.13, "RPBE-D3": -1.46, "HSE06-D3": -1.44, "ωB97M-V": -1.31}, {"member": "CoCp2", "note": "0.9 per nm²; no bond to the surface; counted from a metastable form of the clean slab; its class is unchecked against measurements", "r²SCAN+rVV10": -0.72, "rev-vdW-DF2": -0.62, "RPBE-D3": -0.74, "HSE06-D3": -0.78, "ωB97M-V": -0.8}, {"member": "RuCp2", "note": "0.9 per nm²; no bond to the surface; counted from a metastable form of the clean slab; its class is unchecked against measurements", "r²SCAN+rVV10": -0.79, "rev-vdW-DF2": -0.67, "RPBE-D3": -0.8, "HSE06-D3": -0.87, "ωB97M-V": -0.87}], "agreement": {"margin": 0.05, "all methods": {"on_each_member's_sign": {"agree": 3, "disagree": 0}, "on_each_pair's_order": {"agree": 2, "disagree": 0, "too_close_to_tell": 1}}, "rev-vdW-DF2 against r²SCAN+rVV10": {"on_each_member's_sign": {"agree": 3, "disagree": 0}, "on_each_pair's_order": {"agree": 2, "disagree": 0, "too_close_to_tell": 1}, "mean_difference": 0.11, "mean_absolute_difference_as_percent_of_the_mean_size": 12.0, "mean_absolute_difference_in_changes_between_members_as_percent_of_their_mean_size": 3.8}, "RPBE-D3 against r²SCAN+rVV10": {"on_each_member's_sign": {"agree": 3, "disagree": 0}, "on_each_pair's_order": {"agree": 3, "disagree": 0}, "mean_difference": -0.0833, "mean_absolute_difference_as_percent_of_the_mean_size": 9.1, "mean_absolute_difference_in_changes_between_members_as_percent_of_their_mean_size": 40.4}, "HSE06-D3 against r²SCAN+rVV10": {"on_each_member's_sign": {"agree": 3, "disagree": 0}, "on_each_pair's_order": {"agree": 3, "disagree": 0}, "mean_difference": -0.113, "mean_absolute_difference_as_percent_of_the_mean_size": 12.4, "mean_absolute_difference_in_changes_between_members_as_percent_of_their_mean_size": 26.9}, "ωB97M-V against r²SCAN+rVV10": {"on_each_member's_sign": {"agree": 3, "disagree": 0}, "on_each_pair's_order": {"agree": 3, "disagree": 0}, "mean_difference": -0.0767, "mean_absolute_difference_as_percent_of_the_mean_size": 8.4, "mean_absolute_difference_in_changes_between_members_as_percent_of_their_mean_size": 1.9}}}]}